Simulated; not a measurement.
{"series": "The ideal strength of W5Si3-type crystals in tension along [1 0 0]", "what_changes": "the crystal", "about": "These values are gathered from the members' own records, and the series may have further members that aren't given here. A pair of members is compared in the methods that have both. The methods disagree on it if two put it in opposite orders, each by more than any stated margin, and it's otherwise too close to tell if one is within that margin. Signs are counted likewise. A percentage is null where the mean size is within the margin. Agreement between methods doesn't show that they're right.", "quantities": [{"quantity": "the peak stress, in GPa", "methods_and_checks": ["The ideal strength is the first peak of the true stress against the engineering strain, along a path that keeps the cell's periodicity and the symmetry that the load leaves. It is an upper bound for a crystal with no defects, and real ones usually fail far below it. Each functional followed its own path in VASP 6.6.1 (a patched build). On the cases calculated so far, the main method missed its check against published measurements, most of them taken from abstracts or at second hand: the limit in tension should be at least the strength of the best whiskers, nanowires and sheets, and was 2.4 times that at the median of 31 axes. But it was over 10% below in 5, mostly fcc metals along [1 1 0], whose measurements are themselves doubtful. Over all, the order was right in 84% of the pairs whose measurements differ by over 30%."], "members": [{"member": "W5Si3-type Mo5Si3", "r2SCAN": 25.1, "PBEsol": 26.0, "RPBE": 22.7}, {"member": "W5Si3-type W5Si3", "r2SCAN": 24.8, "PBEsol": 25.2, "RPBE": 22.0}], "agreement": {"margin": 0.2, "all methods": {"on_each_member's_sign": {"agree": 2, "disagree": 0}, "on_each_pair's_order": {"agree": 1, "disagree": 0}}, "PBEsol against r2SCAN": {"on_each_member's_sign": {"agree": 2, "disagree": 0}, "on_each_pair's_order": {"agree": 1, "disagree": 0}, "mean_difference": 0.65, "mean_absolute_difference_as_percent_of_the_mean_size": 2.6, "mean_absolute_difference_in_changes_between_members_as_percent_of_their_mean_size": 166.7}, "RPBE against r2SCAN": {"on_each_member's_sign": {"agree": 2, "disagree": 0}, "on_each_pair's_order": {"agree": 1, "disagree": 0}, "mean_difference": -2.6, "mean_absolute_difference_as_percent_of_the_mean_size": 10.4, "mean_absolute_difference_in_changes_between_members_as_percent_of_their_mean_size": 133.3}}}, {"quantity": "the strain at the peak, in per cent", "methods_and_checks": ["The ideal strength is the first peak of the true stress against the engineering strain, along a path that keeps the cell's periodicity and the symmetry that the load leaves. It is an upper bound for a crystal with no defects, and real ones usually fail far below it. Each functional followed its own path in VASP 6.6.1 (a patched build). On the cases calculated so far, the main method missed its check against published measurements, most of them taken from abstracts or at second hand: the limit in tension should be at least the strength of the best whiskers, nanowires and sheets, and was 2.4 times that at the median of 31 axes. But it was over 10% below in 5, mostly fcc metals along [1 1 0], whose measurements are themselves doubtful. Over all, the order was right in 84% of the pairs whose measurements differ by over 30%."], "members": [{"member": "W5Si3-type Mo5Si3", "r2SCAN": 17.5, "PBEsol": 17.5, "RPBE": 17.5}, {"member": "W5Si3-type W5Si3", "r2SCAN": 17.5, "PBEsol": 17.5, "RPBE": 17.5}], "agreement": {"margin": 2.0, "all methods": {"on_each_member's_sign": {"agree": 2, "disagree": 0}, "on_each_pair's_order": {"agree": 0, "disagree": 0, "too_close_to_tell": 1}}, "PBEsol against r2SCAN": {"on_each_member's_sign": {"agree": 2, "disagree": 0}, "on_each_pair's_order": {"agree": 0, "disagree": 0, "too_close_to_tell": 1}, "mean_difference": 0.0, "mean_absolute_difference_as_percent_of_the_mean_size": 0.0, "mean_absolute_difference_in_changes_between_members_as_percent_of_their_mean_size": null}, "RPBE against r2SCAN": {"on_each_member's_sign": {"agree": 2, "disagree": 0}, "on_each_pair's_order": {"agree": 0, "disagree": 0, "too_close_to_tell": 1}, "mean_difference": 0.0, "mean_absolute_difference_as_percent_of_the_mean_size": 0.0, "mean_absolute_difference_in_changes_between_members_as_percent_of_their_mean_size": null}}}]}